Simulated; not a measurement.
{"series": "Adsorption of pyridine on rutile TiO₂(110)", "what_changes": "how the surface is ended", "about": "These values are gathered from the members' own records, and the series may have further members that aren't given here. A pair of members is compared in the methods that have both. The methods disagree on it if two put it in opposite orders, each by more than any stated margin, and it's otherwise too close to tell if one is within that margin. Signs are counted likewise. A percentage is null where the mean size is within the margin. Agreement between methods doesn't show that they're right.", "quantities": [{"quantity": "adsorption energy, in eV", "methods_and_checks": ["Plane-wave PAW DFT, with one adsorbate in a periodic slab's cell. A learned potential proposed the poses, r²SCAN+rVV10 relaxed the best, and the other functionals took its lowest structure, which they relaxed again on metals and left as it was elsewhere, so another form may be lower in them. Each value is for the lowest structure found in which the adsorbate stays whole, counted from the clean slab and the free adsorbate, and is negative for binding. A member that reacted in every start, or in effect in its lowest structure, is missing. Reactions weren't searched for and no barrier was calculated, so a member with no remark on a lower product may be only metastable too. Members can also differ in their cell, as each one's coverage shows, and unlike surfaces in their slab's thickness and in how fully they're ended."], "members": [{"member": "bare rutile TiO₂(110)", "note": "0.9 per nm²; N bonded to the surface's Ti at 2.27 Å", "r²SCAN+rVV10": -1.52, "rev-vdW-DF2": -1.35, "RPBE-D3": -1.35, "HSE06-D3": -1.6, "ωB97M-V": -1.57}, {"member": "chlorinated rutile TiO₂(110), with 2.6 terminal Cl and 2.6 bridging Cl per nm²", "note": "0.9 per nm²; N bonded to the surface's Ti at 2.28 Å; its class is unchecked against measurements", "r²SCAN+rVV10": -1.57, "rev-vdW-DF2": -1.37, "RPBE-D3": -1.34, "HSE06-D3": -1.67, "ωB97M-V": -1.67}, {"member": "fluorinated rutile TiO₂(110), with 5.2 terminal F and 5.2 bridging F per nm²", "note": "0.9 per nm²; N bonded to the surface's Ti at 2.26 Å; counted from a metastable form of the clean slab; its class is unchecked against measurements", "r²SCAN+rVV10": -0.75, "rev-vdW-DF2": -0.62, "RPBE-D3": -0.5, "HSE06-D3": -0.72, "ωB97M-V": -0.68}], "agreement": {"margin": 0.05, "all methods": {"on_each_member's_sign": {"agree": 3, "disagree": 0}, "on_each_pair's_order": {"agree": 2, "disagree": 0, "too_close_to_tell": 1}}, "rev-vdW-DF2 against r²SCAN+rVV10": {"on_each_member's_sign": {"agree": 3, "disagree": 0}, "on_each_pair's_order": {"agree": 2, "disagree": 0, "too_close_to_tell": 1}, "mean_difference": 0.167, "mean_absolute_difference_as_percent_of_the_mean_size": 13.0, "mean_absolute_difference_in_changes_between_members_as_percent_of_their_mean_size": 8.5}, "RPBE-D3 against r²SCAN+rVV10": {"on_each_member's_sign": {"agree": 3, "disagree": 0}, "on_each_pair's_order": {"agree": 2, "disagree": 0, "too_close_to_tell": 1}, "mean_difference": 0.217, "mean_absolute_difference_as_percent_of_the_mean_size": 16.9, "mean_absolute_difference_in_changes_between_members_as_percent_of_their_mean_size": 9.8}, "HSE06-D3 against r²SCAN+rVV10": {"on_each_member's_sign": {"agree": 3, "disagree": 0}, "on_each_pair's_order": {"agree": 2, "disagree": 0, "too_close_to_tell": 1}, "mean_difference": -0.05, "mean_absolute_difference_as_percent_of_the_mean_size": 5.5, "mean_absolute_difference_in_changes_between_members_as_percent_of_their_mean_size": 15.9}, "ωB97M-V against r²SCAN+rVV10": {"on_each_member's_sign": {"agree": 3, "disagree": 0}, "on_each_pair's_order": {"agree": 2, "disagree": 0, "too_close_to_tell": 1}, "mean_difference": -0.0267, "mean_absolute_difference_as_percent_of_the_mean_size": 5.7, "mean_absolute_difference_in_changes_between_members_as_percent_of_their_mean_size": 20.7}}}]}